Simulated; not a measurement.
{"property": "nucleation of a metal on a surface: a small cluster, flat against heaped", "metal": "Ti", "atoms": 6, "substrate": "bare MgO(100)", "series": ["Ti clusters on bare MgO(100), by the number of atoms", "Clusters of 6 atoms on bare MgO(100), by the metal", "Clusters of 6 Ti atoms, by the substrate"], "slab": "The slab was cut from the bulk crystal, with 3 planes, of which the lowest is held. Its back is bare and relaxed. Its cell has 96 atoms.", "method": "Plane-wave PAW DFT, with a dipole correction, a 2×2 k-mesh shifted off Γ and 0.03 eV of Gaussian smearing, from which the energies are extrapolated to none. r²SCAN+rVV10 (cutoff 570 eV) chose the structures. PBEsol (510 eV) and rev-vdW-DF2 (510 eV) relaxed those again wherever they give a value, with no wider search. All are on r²SCAN+rVV10's lattice. HSE06+D3(BJ) (510 eV) gives single points on r²SCAN+rVV10's structures. In the DFT code each final energy had a search for lower electronic states with collinear spins, which doesn't try every magnetic order. There is no spin–orbit, zero-point or thermal term, and no vibrations were calculated. The free atom is in each method's lowest state, which needn't be the real atom's.", "search": "The learned potentials PET-MAD-S v1.6.0 and PET-OMat-S v1.0.0 (with D3) and a third one relaxed 490 random, grown and altered starts, and any that split or came within 4.3 Å of its periodic image was dropped. r²SCAN+rVV10 at 450 eV on a 1×1 k-mesh shifted off Γ began to relax 23 of their low structures, and went on with 8, of which 2 had the full settings. A potential also chose some of the relaxations' steps, but every structure here ends on DFT's own forces (at most 0.06 eV/Å, or 0.08 in the other relaxed methods).", "definitions": "A cluster is heaped if an atom sits on top of others, or stands over 1.2 Å above one and clearly further from the slab, so an upright one counts. Any other is called flat, and can be tilted, puckered or even three-dimensional. Either may be a saddle. One under which a bond of the slab has parted counts apart, as reacted. Reactions, alloying and defects weren't searched for. But for their difference, the energies are of the lower of flat and heaped, and a positive binding is a gain.", "known_errors": "This method missed our own marks against measurements. In r²SCAN+rVV10, dimers' binding on metals had a median error of 47% (0.09 eV; always guessing the measured median gives 34%), too strong in 6 of 14, with the right sign in 10 of 11 changes over 0.1 eV. Lone atoms' binding, nearly all on metals, had a median error of 26% (0.53 eV; always guessing the measured median gives 15%), too strong in 21 of 26, with the right sign in 48 of 62 changes over 0.1 eV. Whether the flat cluster of six is the lower gave the observed wetting in 50 of 59 pairs, and wrongly said 'wets' in 9 and 'does not wet' in 0, while guessing that metals alone are wetted gets 50. No nitride, silica or passivated face was among these. A search of twice the effort from another seed, on 25 random pairs of this sort, ended over 0.1 eV lower for 8 of 129 structures and as much higher for 1 (by at most 1.2 eV, or 11% of that one's binding against free atoms). It found 6 forms that the first hadn't, and missed 3. With a denser mesh (and a metal one layer thicker) or a wider sheet, the binding per atom of 12 clusters of four against free atoms moved by at most 0.09 eV (2%). Heaped less flat moved by at most 0.11 eV (10% of its mean size), but for one case whose new search missed the lowest heap, by 2.0 eV.", "doubts": ["Some of these results are doubtful; see the notes after them."], "energies_eV": {"heaped less flat, for the whole cluster (positive if flat is lower)": {"r²SCAN+rVV10": -0.95, "PBEsol": -1.16, "rev-vdW-DF2": -1.19, "HSE06+D3(BJ)": -0.6}, "binding per atom, against lone adatoms": {"r²SCAN+rVV10": 1.49, "PBEsol": 2.03, "rev-vdW-DF2": 1.79, "HSE06+D3(BJ)": 1.1}, "binding of the last atom, against a lone adatom": {"r²SCAN+rVV10": 1.83, "PBEsol": 2.31, "rev-vdW-DF2": 2.09}, "energy per atom over the bulk metal": {"r²SCAN+rVV10": 1.85, "PBEsol": 1.87, "rev-vdW-DF2": 1.81}, "binding per atom, against free atoms": {"r²SCAN+rVV10": 3.02, "PBEsol": 3.95, "rev-vdW-DF2": 3.57, "HSE06+D3(BJ)": 2.87}, "binding against two clusters, of 4 and 2 atoms": {"r²SCAN+rVV10": 2.51, "PBEsol": 2.9, "rev-vdW-DF2": 2.77, "HSE06+D3(BJ)": 2.08}, "binding against two clusters, of 3 and 3 atoms": {"r²SCAN+rVV10": 3.23, "PBEsol": 3.88, "rev-vdW-DF2": 3.67}}, "agreement_on_the_sign": {"heaped less flat, for the whole cluster (positive if flat is lower)": "all 4 methods agree", "binding per atom, against lone adatoms": "all 4 methods agree"}, "structures_in_r²SCAN+rVV10": {"surface_cell_ang": [[11.87, 0.0], [0.0, 11.87]], "flat": {"shape": "planar", "raised_atoms": 0, "distances_between_neighbours_ang": [2.37, 2.37, 2.51, 2.51, 2.52, 2.87, 2.88, 3.08, 3.09], "each_atom's_nearest_in_the_slab_ang": ["O 2.09", "O 2.06", "O 2.10", "O 2.06", "O 2.10", "O 2.09"], "heights_over_the_clean_slab's_highest_atom_but_H_ang": [2.19, 2.07, 2.06, 2.07, 2.06, 2.19], "largest_move_of_a_slab_atom_but_H_ang": 0.22, "bader_charge_e": 0.18, "atoms'_Hirshfeld_moments_muB": [0.9, 1.2, 0.7, 1.2, 0.7, 0.9], "moment_of_the_cell_muB": 6.0, "highest_filled_and_lowest_empty_level_on_the_mesh_from_the_vacuum_eV": [-3.57, -2.99], "binding_within_the_cluster_lifted_off_and_frozen_eV": 9.59, "binding_of_that_frozen_cluster_to_the_slab_eV": 7.59, "distance_to_its_periodic_image_ang": 6.5, "atoms_from_its_middle_ang": ["Ti -2.53 -0.95 0.09", "Ti -2.84 1.40 -0.04", "Ti -0.33 1.22 -0.05", "Ti 2.83 -1.40 -0.04", "Ti 0.33 -1.21 -0.05", "Ti 2.53 0.95 0.09"], "nearest_slab_atoms_ang": ["O 3.03 -1.54 -2.08", "O -3.03 1.54 -2.08", "O -2.93 -1.50 -1.89", "O 2.93 1.50 -1.89", "O -0.05 1.52 -2.11", "O 0.05 -1.52 -2.11", "Mg 1.48 0.00 -2.22", "Mg -1.48 0.00 -2.22", "Mg 1.51 -3.10 -2.07", "Mg -1.51 3.10 -2.07", "Mg -4.54 0.01 -2.04", "Mg 4.54 -0.01 -2.04", "Mg 4.51 -3.04 -2.12", "Mg -4.51 3.04 -2.12", "Mg 1.46 3.06 -2.05", "Mg -1.46 -3.06 -2.05"]}, "heaped": {"shape": "three-dimensional", "raised_atoms": 2, "distances_between_neighbours_ang": [2.4, 2.42, 2.49, 2.57, 2.58, 2.58, 2.62, 2.68, 2.79, 2.8, 2.98, 3.1], "each_atom's_nearest_in_the_slab_ang": ["O 2.06", "O 2.11", "O 2.00", "O 2.18", "Mg 4.35", "Mg 3.36"], "heights_over_the_clean_slab's_highest_atom_but_H_ang": [2.11, 2.14, 2.09, 2.17, 4.24, 3.49], "largest_move_of_a_slab_atom_but_H_ang": 0.22, "bader_charge_e": 0.1, "atoms'_Hirshfeld_moments_muB": [0.2, -0.9, -0.8, -0.6, -1.6, 1.6], "moment_of_the_cell_muB": -2.0, "highest_filled_and_lowest_empty_level_on_the_mesh_from_the_vacuum_eV": [-3.18, -2.56], "binding_within_the_cluster_lifted_off_and_frozen_eV": 12.63, "binding_of_that_frozen_cluster_to_the_slab_eV": 5.5, "distance_to_its_periodic_image_ang": 7.8, "atoms_from_its_middle_ang": ["Ti 0.82 1.49 -0.60", "Ti 0.53 -1.17 -0.57", "Ti -1.95 -1.40 -0.62", "Ti -1.53 0.98 -0.53", "Ti -0.28 0.08 1.54", "Ti 2.42 0.03 0.79"], "nearest_slab_atoms_ang": ["O -2.13 -1.59 -2.60", "O 0.98 1.55 -2.65", "O 0.92 -1.55 -2.61", "O -2.05 1.46 -2.60", "Mg -0.53 -0.02 -2.81", "Mg -0.58 3.05 -2.69", "Mg -3.64 -0.02 -2.68", "Mg 2.54 -0.02 -2.57", "Mg -0.56 -3.13 -2.68", "Mg 2.49 3.00 -2.75", "Mg -3.60 -3.07 -2.77"]}}, "states_in_HSE06+D3(BJ)": {"flat": {"moment_of_the_cell_muB": 0.0, "highest_filled_and_lowest_empty_level_on_the_mesh_from_the_vacuum_eV": [-3.62, -2.81]}, "heaped": {"moment_of_the_cell_muB": -2.0, "highest_filled_and_lowest_empty_level_on_the_mesh_from_the_vacuum_eV": [-3.31, -2.22]}, "clean slab": {"band_edges_from_the_vacuum_on_a_2x2_mesh_through_Gamma_eV": [-6.11, -1.22]}, "D3's_part_of_heaped_less_flat_which_can_jump_with_coordination_eV": 0.49}, "lone_adatom": {"binding_against_the_free_atom_eV": {"r²SCAN+rVV10": 1.53, "PBEsol": 1.93, "rev-vdW-DF2": 1.78, "HSE06+D3(BJ)": 1.77}, "in_r²SCAN+rVV10": {"each_atom's_nearest_in_the_slab_ang": ["O 1.94"], "heights_over_the_clean_slab's_highest_atom_but_H_ang": [2.18], "largest_move_of_a_slab_atom_but_H_ang": 0.24, "bader_charge_e": 0.05, "atoms'_Hirshfeld_moments_muB": [1.9], "moment_of_the_cell_muB": 2.0, "highest_filled_and_lowest_empty_level_on_the_mesh_from_the_vacuum_eV": [-3.33, -1.78]}}, "free_atom's_unpaired_electrons": {"r²SCAN+rVV10": 4.0, "PBEsol": 4.0, "rev-vdW-DF2": 3.5, "HSE06+D3(BJ)": 2.0}, "bulk_metal_cohesive_energy_eV": {"r²SCAN+rVV10": 4.88, "PBEsol": 5.82, "rev-vdW-DF2": 5.38}, "clean_slab_in_r²SCAN+rVV10": {"band_edges_from_the_vacuum_on_a_2x2_mesh_through_Gamma_eV": [-5.46, -1.36]}, "other_runs": "Those of the lone adatom, the clean slab and the other references are in this pair's record of two atoms, and each smaller cluster's in its own.", "notes_on_the_results": {"doubts": ["The program questioned the state or energy of the flat cluster in PBEsol (unconfirmed_state) and the heaped cluster in r²SCAN+rVV10 (unconfirmed_state)."]}, "run_times": ["relaxations with a learned potential, and not DFT, 5 runs (102 atoms): 1 to 23 s each on one shared H100.", "search for a cluster's structures on the learned potential PET-MAD-S v1.6.0 (102 atoms): 829 s on 8 vCPUs (Intel Xeon).", "search for a cluster's structures on the learned potential PET-OMat-S v1.0.0 (102 atoms): 315 s on 8 vCPUs (Intel Xeon).", "r²SCAN+rVV10 points of a first look at a cluster, in the DFT code, 11 runs (102 atoms): 303 to 1,028 s each on 8 vCPUs (AMD EPYC, AMD EPYC 9755, Intel Xeon).", "r²SCAN+rVV10 points of a first look at a cluster (first steps chosen on PET-MAD-S v1.6.0, corrected to them), in the DFT code, 8 runs (102 atoms): 263 to 876 s each on 8 vCPUs (AMD EPYC, Intel Xeon).", "r²SCAN+rVV10 points of a first look at a cluster (first steps chosen on PET-OMat-S v1.0.0, corrected to them), in the DFT code, 4 runs (102 atoms): 197 to 1,965 s each on 8 vCPUs (AMD EPYC, Intel Xeon).", "r²SCAN+rVV10 points that relax a cluster (first steps chosen on PET-OMat-S v1.0.0, corrected to them), in the DFT code (102 atoms): 666 s on 8 vCPUs (AMD EPYC 9755).", "r²SCAN+rVV10 points that relax a cluster (first steps chosen on PET-MAD-S v1.6.0, corrected to them), in the DFT code, 3 runs (102 atoms): 645 to 936 s each on 8 vCPUs (Intel Xeon).", "r²SCAN+rVV10 points that relax a cluster, in the DFT code, 4 runs (102 atoms): 756 to 1,076 s each on 8 vCPUs (AMD EPYC, Intel Xeon).", "r²SCAN+rVV10 points that relax a cluster, with the search for lower states (first steps chosen on PET-OMat-S v1.0.0, corrected to them), in the DFT code (102 atoms): 7,426 s on 16 vCPUs (Intel Xeon Platinum 8259CL).", "r²SCAN+rVV10 points that relax a cluster, with the search for lower states (first steps chosen on PET-MAD-S v1.6.0, corrected to them), in the DFT code (102 atoms): 5,308 s on 16 vCPUs (AMD EPYC).", "PBEsol points that relax a cluster, with the search for lower states (first steps chosen on PET-OMat-S v1.0.0, corrected to them), in the DFT code (102 atoms): 766 s on 16 vCPUs (AMD EPYC).", "rev-vdW-DF2 points that relax a cluster, with the search for lower states (first steps chosen on PET-OMat-S v1.0.0, corrected to them), in the DFT code (102 atoms): 1,084 s on 16 vCPUs (Intel Xeon).", "HSE06+D3(BJ) single point of a cluster on its slab, with the search for lower states, in the DFT code, 2 runs (102 atoms): 9,782 to 19,369 s each on 32 vCPUs (AMD EPYC 9755, Intel Xeon).", "r²SCAN+rVV10 single points of a cluster lifted off its slab, with the search for lower states, in the DFT code, 2 runs (6 atoms): 1,927 to 2,208 s each on 8 vCPUs (AMD EPYC 9755).", "PBEsol points that relax a cluster, with the search for lower states (first steps chosen on PET-MAD-S v1.6.0, corrected to them), in the DFT code (102 atoms): 2,058 s on 16 vCPUs (Intel Xeon).", "rev-vdW-DF2 points that relax a cluster, with the search for lower states (first steps chosen on PET-MAD-S v1.6.0, corrected to them), in the DFT code (102 atoms): 1,184 s on 16 vCPUs (Intel Xeon)."]}